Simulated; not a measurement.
{"formula": "MgAg4Sb2", "space_group": "R-3m", "property": "orbital make-up of the electronic states", "method": {"name": "r²SCAN, with Löwdin's projections of the states", "program": "our DFT code", "known_error": "In our tests on 61 crystals, our DFT code and VASP agreed within 0.05 eV on a centre and 1 point on a share nine times in ten, but another choice of orbitals often changes a share by 10 to 60% of itself, and typically moves a centre by 0.1 eV, or by 0.3 for an early metal's d and 0.7 for a metal's p."}, "notes": ["Our DFT code projects the states on free atoms' orbitals, made orthogonal by Löwdin's method, and our own script averages over energy, so counts and shares are approximate.", "A shell's centre is the mean energy of the middle 80% of its filled states, over all its element's atoms, and its marks are the means around their 10% and 90% points. Its count includes its share of the bonds, so a formally empty shell has one too.", "Energies are from the Fermi level, and states are counted down to −12 eV, or −17 for Sb 5s and Sb 5p. A shell may have gaps between its marks, so its centre is a mean and needn't be a level. Weight in a distant band can pull a mark far out, and the centre too.", "Densities of states are of both spins, and are converged to about 5%, except beside narrow peaks and in dips. Those at the Fermi level are averaged over about 0.1 eV, so beside a steep edge they take in its tail.", "The rest of the states lies in shells that aren't named, such as most elements' outer s, or in no orbital, as between the atoms. Most metals' empty p shells aren't projected on, so their neighbours' counts and shares take in part of that weight.", "These states are calculated without spin–orbit coupling, which would split Sb 5p."], "structure": {"cell": {"a": 4.707, "c": 22.99}, "sites": [["Mg", "3a", 0, 0, 0], ["Ag", "6c", 0, 0, 0.1434], ["Ag", "6c", 0, 0, 0.4366], ["Sb", "6c", 0, 0, 0.2686]], "relaxed_in": "r²SCAN", "starting_structure": "a guess, made by putting other elements into another crystal's structure, and relaxing or resizing it with learned potentials"}, "values": {"filled_shells": {"Ag 4d": {"electrons_per_atom": 9.9, "centre_eV": -4.99, "lower_mark_eV": -6.1, "upper_mark_eV": -3.8}, "Sb 5s": {"electrons_per_atom": 1.8, "centre_eV": -9.47, "lower_mark_eV": -10.7, "upper_mark_eV": -3.6}, "Sb 5p": {"electrons_per_atom": 4.2, "centre_eV": -2.98, "lower_mark_eV": -6.1, "upper_mark_eV": -0.7}}, "states_at_the_fermi_level_per_eV_per_atom": 0.21, "mean_states_per_eV_per_atom_in_ranges_from_the_fermi_level": {"−1.5 to 0 eV": 0.36, "−0.3 to 0 eV": 0.23, "0 to 0.3 eV": 0.16, "0 to 1.5 eV": 0.23}, "shares_at_the_fermi_level_percent": {"Sb 5p": 60, "Ag 4d": 10, "Sb 5s": 2, "the rest": 27}, "states_at_the_fermi_level_per_eV_per_atom_of_its_element": {"Ag 4d": 0.039, "Sb 5s": 0.014, "Sb 5p": 0.45}}, "ground_state": {"method": "r²SCAN", "program": "our DFT code", "energy_above_hull_meV_per_atom": 87, "magnetic_order": "none"}, "notes_on_the_results": {"notes": ["Within 1.5 eV of the Fermi level the density of states, per eV and atom and averaged over about 0.1 eV, is highest (0.54) at the upper end of that range. Within 1.5 eV of the Fermi level it is lowest (0.095) at +0.35 eV."]}, "run_times": {"this_property": ["Our DFT code, r²SCAN single point with density of states (7 atoms, 9×9×9 k-mesh, 16×16×16 k-mesh for the density of states): 22 s on 16 vCPUs (AMD EPYC)."]}}